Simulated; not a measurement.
{"formula": "PbIrF7", "space_group": "P-1", "property": "orbital make-up of the electronic states", "method": {"name": "r²SCAN+rVV10, with Löwdin's projections of the states", "program": "our DFT code", "known_error": "In our tests on 61 crystals, our DFT code and VASP agreed within 0.05 eV on a centre and 1 point on a share nine times in ten, but another choice of orbitals often changes a share by 10 to 60% of itself, and typically moves a centre by 0.1 eV, or by 0.3 for an early metal's d and 0.7 for a metal's p."}, "notes": ["Our DFT code projects the states on free atoms' orbitals, made orthogonal by Löwdin's method, and our own script averages over energy, so counts and shares are approximate.", "A shell's centre is the mean energy of the middle 80% of its filled states, over all its element's atoms, and its marks are the means around their 10% and 90% points. Its count includes its share of the bonds, so a formally empty shell has one too.", "What a shell has below the lowest energy that is counted, as in the 2s bands of N, O and F, is left out, so its count can be short.", "Energies are from the valence-band top, and states are counted down to −12 eV, or −17 for Pb 6s. A shell may have gaps between its marks, so its centre is a mean and needn't be a level. Weight in a distant band can pull a mark far out, and the centre too.", "The shares of the highest filled and the lowest empty state are means over any states that are degenerate with them. Those within 0.3 eV can differ, since a flatter band nearby can outweigh that state.", "The rest of the states lies in shells that aren't named, such as most elements' outer s, or in no orbital, as between the atoms. Most metals' empty p shells aren't projected on, so their neighbours' counts and shares take in part of that weight.", "These states are calculated without spin–orbit coupling, which would split Ir 5d and Pb 6p.", "The remaining notes are on the crystal's structure and ground state.", "Without a U, the gap in r²SCAN+rVV10 of a compound with moments on an open d shell can be several times too narrow.", "The magnetic orders were compared without spin–orbit coupling, which is strong on Ir, and can change which is lowest.", "r²SCAN+rVV10 can choose the wrong magnetic order, or give one to a crystal that really has none."], "caution": "The crystal's structure or ground state is in some doubt; see the notes after the results.", "values": {"filled_shells": {"Pb 6s": {"electrons_per_atom": 1.9, "centre_eV": -5.03, "lower_mark_eV": -7.8, "upper_mark_eV": -1.5}, "Pb 6p": {"electrons_per_atom": 0.6, "centre_eV": -3.9, "lower_mark_eV": -6.7, "upper_mark_eV": -1.5}, "Ir 5d": {"electrons_per_atom": 6.0, "centre_eV": -4.73, "lower_mark_eV": -7.7, "upper_mark_eV": -0.3}, "F 2p": {"electrons_per_atom": 5.5, "centre_eV": -4.13, "lower_mark_eV": -6.9, "upper_mark_eV": -2.2}}, "shares_within_0.3_eV_of_the_valence_band_top_percent": {"Ir 5d": 57, "F 2p": 41, "Pb 6p": 1, "Pb 6s": 1, "the rest": 1}, "shares_within_0.3_eV_of_the_conduction_band_bottom_percent": {"Ir 5d": 62, "F 2p": 36, "Pb 6p": 1, "the rest": 1}, "shares_of_the_highest_filled_state_percent": {"Ir 5d": 56, "F 2p": 42, "Pb 6s": 1, "Pb 6p": 1, "the rest": 1}, "shares_of_the_lowest_empty_state_percent": {"Ir 5d": 63, "F 2p": 35, "Pb 6p": 1, "the rest": 1}}, "structure": {"cell": {"a": 4.634, "b": 7.371, "c": 7.509, "alpha": 107.15, "beta": 101.26, "gamma": 92.36}, "sites": [["Pb", "2i", 0.1704, 0.3444, 0.2959], ["Ir", "2i", 0.3496, 0.1875, 0.7835], ["F", "2i", 0.0408, 0.0543, 0.8434], ["F", "2i", 0.1137, 0.1857, 0.5428], ["F", "2i", 0.2194, 0.4185, 0.9022], ["F", "2i", 0.2821, 0.5675, 0.5939], ["F", "2i", 0.3386, 0.677, 0.2736], ["F", "2i", 0.423, 0.801, 0.9729], ["F", "2i", 0.4714, 0.9551, 0.6663]], "relaxed_in": "r²SCAN+rVV10", "starting_structure": "a guess, made by putting other elements into another crystal's structure, and relaxing or resizing it with learned potentials"}, "ground_state": {"method": "r²SCAN+rVV10", "program": "our DFT code", "energy_above_hull_meV_per_atom": 0, "magnetic_order": "antiferromagnetic"}, "notes_on_the_results": {"notes": ["The remaining notes are on the crystal's structure and ground state.", "The ground state's band edges weren't searched for again with spin–orbit coupling, so its gap with that may be too wide."]}, "run_times": {"this_property": ["Our DFT code, r²SCAN+rVV10 single point with density of states (36 atoms, 84 k-points, 420-point k-mesh for the density of states, spin-polarised): 25 min on 16 vCPUs (Intel Xeon)."]}}